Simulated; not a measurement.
{"formula": "Rb4K2In2O5", "space_group": "C2/m", "property": "effective masses", "method": {"name": "r²SCAN without spin–orbit coupling or phonons, as the bare bands' conductivity masses, averaged over each edge's carriers at 300 K", "program": "The DFT code and BoltzTraP2 26.3.1", "known_error": "In our tests against HSE06 with spin–orbit coupling, r²SCAN's mean masses were 8% off for the electrons of 12 semiconductors and 13% off for the holes of nine, which were mostly too light."}, "notes": ["A carrier's mass is the harmonic mean over directions.", "The distance to the next band is the least at one k-point, among the states within 0.1 eV of the edge.", "Coordinates of k are in the reciprocal axes of the conventional cell.", "The remaining notes are on the crystal's structure and ground state.", "The gap of an oxide of Zn, Cd, In or tetravalent Sn in r²SCAN is often half the real one."], "values": {"electron_mass_mₑ": 0.56, "electron_masses_by_direction_mₑ": {"normal to the ab plane": 0.23, "along a": 1.4, "along b": 2.5}, "electron_density_of_states_mass_mₑ": 0.86, "effective_density_of_conduction_states_at_300_K_per_cm3": 2e+19, "conduction_bottom_at": "zone-boundary point k = (0, 0, 0.5)", "distance_to_the_next_conduction_band_eV": 1.5, "hole_mass_mₑ": 2.0, "hole_masses_by_direction_mₑ": {"along c": 0.71, "along b": 23, "normal to the bc plane": 24}, "hole_density_of_states_mass_mₑ": 6.8, "effective_density_of_valence_states_at_300_K_per_cm3": 4.4e+20, "valence_top_at": "zone-boundary point k = (0, 1, 0.5)", "distance_to_the_next_valence_band_eV": 0.9}, "structure": {"cell": {"a": 7.082, "b": 12.656, "c": 6.394, "beta": 95.69}, "sites": [["Rb", "4g", 0, 0.2223, 0], ["Rb", "4i", 0.3762, 0, 0.2164], ["K", "4h", 0, 0.2499, 0.5], ["In", "4i", 0.1266, 0, 0.703], ["O", "2a", 0, 0, 0], ["O", "8j", 0.2058, 0.365, 0.2643]], "relaxed_in": "r²SCAN", "starting_structure": "a guess, made by putting other elements into another crystal's structure, and relaxing or resizing it with learned potentials"}, "ground_state": {"method": "r²SCAN", "program": "dft", "energy_above_hull_meV_per_atom": 8, "magnetic_order": "none"}, "run_times": {"this_property": ["r²SCAN single point with band energies, 6 runs (13 atoms, 32 k-points): from 9 s (bands at 63 k-points) to 24 s (bands at 320 k-points) on 16 vCPUs (Intel Xeon), summing to 94 s.", "r²SCAN single point with band energies (13 atoms, 32 k-points, bands at 1 k-point): 10 s on 4 vCPUs (Intel Xeon).", "BoltzTraP2, band interpolation and Boltzmann transport (13 atoms, 2 bands, 696 irreducible k-points): 21 s on 4 vCPUs (AMD EPYC).", "Together these used 27 vCPU-minutes."]}}